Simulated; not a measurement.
{"material": "Fm-3m TaC(100) on F-43m ZnS(110)", "family": "metals on semiconductors and insulators", "design": {"substrate": "ZnS", "film": "TaC", "fit": 1}, "method": "One abrupt interface between two stoichiometric slabs in vacuum, at 0 K, with the film strained to the substrate. Indices are on the axes of each space group's standard setting. Each crystal was relaxed beforehand in r²SCAN+rVV10 in VASP. The learned potential PET-MAD ranked its faces and endings, and with D3 chose the arrangement, and but for magnetic metals and some other magnets set the film's thinning and inner displacements and each slab's far face, which DFT holds as they are. r²SCAN+rVV10 in our DFT code (PAW, 480 eV, dipole correction) relaxed up to 6 Å on each side of the interface, and the same atoms of each slab alone, for up to three pairs of endings. The values are those of the pair with the highest work of separation less the cost of its two cuts, which is the potential's less what the bare slabs gain in DFT. Band edges are those of the unstrained bulk crystals in HSE06, plus any spin–orbit shift from r²SCAN in VASP, lined up by the atoms' potentials in each slab's middle, and followed to the interface along any field there.", "check_against_measurements": {"summary": "The barriers were compared with published measurements on 249 pairs, whatever face was measured and with a pair's two barriers related by its measured gap, and were 0.45 eV off for electrons and 0.53 for holes (root mean square), with the largest misses on wide gaps. Their differences between two substrates under one metal beat predicting none, though for electrons only narrowly without the gaps of over 5 eV, but those between two metals on one substrate didn't: they were 0.44 eV off against 0.38, though 70% of those measured at 0.2 eV or more had the right sign. The works were compared with those of 62 pairs, mostly from liquid drops on ceramics or glass and then raised by 28% (the median by which the solid metals' calculated surface energies exceed their liquids' measured surface tensions), and were 0.76 J/m² too high on average, most of all on nitrides, SiC and diamond, and their differences were worse than predicting none (1.04 against 0.54 J/m²). The dipole is unchecked. Where two metals' barriers were calculated to differ by 0.65 eV or more, the measured difference was typically a third of that, so a ranking of metals is the calculation's, and may not hold in real contacts. The 25 electron barriers that were calculated at 0.6 eV or less, with 1.5 eV or more for holes, were 0.5 eV too low on average. About a fifth of the library was added after this comparison: most of its magnets, ordered alloys and semimetals, every crystal of over 24 atoms, and those with Pr, Nd or a noble gas. Eleven electron barriers with those metals, seven of them Cr's, were then 0.77 eV off, or 0.43 without Cr on BN, which was 2.2 eV too low. Three more were stopped unfinished.", "properties": {"electron barrier": {"bar": "missed, with an error in a change of substrate of 0.63 eV, against a bar of 0.40 and 1.31 for predicting no change", "least_change_taken_as_resolved": "0.65 eV"}, "hole barrier": {"bar": "missed, with an error in a change of substrate of 0.80 eV, against a bar of 0.40 and 1.71 for predicting no change", "least_change_taken_as_resolved": "0.8 eV"}}, "failed": {"a barrier's change between two metals on one substrate": "an error of 0.44 eV, against a bar of 0.40 and 0.38 for predicting no change", "work of separation": "an error in a change of 1.04 J/m², against a bar of 0.45 and 0.54 for predicting no change"}}, "warnings": ["Nothing tests how far the two crystals would react in time, or whether this interface could be grown. Other faces, endings or oxygen contents can give very different values."], "caution": "Some of these results are doubtful; see the notes after them.", "substrate": {"formula": "ZnS", "space_group": "F-43m", "lattice_lengths_A": [5.37, 5.37, 5.37], "face": "(110)", "cells_in_the_ending": 1, "outer_planes_before_relaxing": "ZnS, ZnS at 1.9 Å", "on_the_relaxed_bare_face": "each element's outermost atom lies at a depth of 0.0 Å for S and 0.6 Å for Zn", "hse06_gap_eV": 3.4, "r2scan_rvv10_gap_without_spin_orbit_coupling_eV": 2.7, "spin_orbit_coupling_included": true, "bare_ionisation_energy_eV": 6.79, "bare_electron_affinity_eV": 3.39}, "film": {"formula": "TaC", "space_group": "Fm-3m", "lattice_lengths_A": [4.455, 4.455, 4.455], "face": "(100)", "cells_in_the_ending": 1, "outer_planes_before_relaxing": "TaC, TaC at 2.2 Å", "on_the_relaxed_bare_face": "each element's outermost atom lies at a depth of 0.0 Å for C and 0.2 Å for Ta", "note": "The lattice lengths are the unstrained crystal's, and the bare levels the strained film's.", "bare_work_function_eV": 3.72}, "fit": "6 cells of TaC(100) on 3 of ZnS(110), with [011] along [1-1-2], in 61.2 Å² and 132 atoms; the film is strained by +4.4% and −1.6% in the plane and −0.2% along its normal", "values": {"electron_barrier_eV": 1.41, "hole_barrier_eV": 1.99, "work_of_separation_J_per_m2": 0.72, "shortest_distance_across_A": 2.26, "interface_dipole_eV": -1.08}, "standard_errors": {}, "definitions": {"electron_barrier_eV": "The substrate's conduction edge less the Fermi level.", "hole_barrier_eV": "The Fermi level less the substrate's valence edge.", "work_of_separation_J_per_m2": "The energy to part the interface into two relaxed slabs, with the film still strained.", "shortest_distance_across_A": "The shortest distance between an atom of the substrate and one of the film.", "interface_dipole_eV": "How far joining raises the film's levels against the substrate's, from where a common vacuum level puts them."}, "search": ["the learned potential PET-MAD, with D3's dispersion, relaxed 32 placings, and has a work of separation of 0.77 J/m² for this one", "ZnS ends, before relaxing and in one cell of its face, in ZnS, ZnS at 1.9 Å", "TaC ends, before relaxing and in one cell of its face, in TaC, TaC at 2.2 Å"], "other_endings": [], "bonding": "shortest distance across 2.26 Å (C–Zn, the film's atom first); contacts within 1.17 times their covalent radii and 0.7 Å of both atoms' shortest: C–Zn 1.6 per nm² at 2.26 Å, Ta–S 4.9 per nm² at 2.62–2.72 Å, Ta–Zn 3.3 per nm² at 2.95–2.99 Å", "structure": {"cell_A": [[3.798, 5.37, 0.0], [-7.595, 5.37, 0.0], [0.0, 0.0, 44.8]], "symbols": "Zn S Zn S Zn S Zn S Zn S Zn S Zn S Zn S Zn S Zn S Zn S Zn S Zn S Zn S Zn S Zn S Zn S Zn S Zn S Zn S Zn S Zn S Zn S Zn S Zn S Zn S Zn S Zn S Zn S Zn S Ta C Ta C Ta C Ta C Ta C Ta C Ta C Ta C Ta C Ta C Ta C Ta C Ta C Ta C Ta C Ta C Ta C Ta C Ta C Ta C Ta C Ta C Ta C Ta C Ta C Ta C Ta C Ta C Ta C Ta C Ta C Ta C Ta C Ta C Ta C Ta C", "substrate_atoms": 60, "positions_from_the_learned_potential_A": [[-1.9, 8.44, 7.61], [-3.8, 4.12, 7.04], [-3.8, 5.37, 8.98], [-1.9, 6.71, 9.08], [-1.9, 8.07, 10.99], [-3.8, 9.42, 10.94], [-3.8, 5.37, 12.86], [-1.9, 6.71, 12.86], [-1.9, 8.06, 14.76], [-3.8, 4.03, 14.76], [-3.8, 5.37, 16.66], [-1.9, 6.71, 16.66], [-1.9, 8.06, 18.56], [-3.8, 9.4, 18.56], [-3.79, 5.38, 20.45], [-1.89, 6.73, 20.46], [-1.88, 8.16, 22.29], [-3.9, 9.27, 22.4], [-3.74, 5.46, 24.28], [-1.83, 6.73, 24.1], [1.9, 3.07, 7.61], [-3.8, 9.49, 7.04], [-3.8, 10.74, 8.98], [-5.7, 6.71, 9.08], [1.9, 2.7, 10.99], [0.0, 4.05, 10.94], [-3.8, 10.74, 12.86], [-5.7, 6.71, 12.86], [1.9, 2.69, 14.76], [-3.8, 9.4, 14.76], [0.0, 0.0, 16.66], [-5.7, 6.71, 16.66], [-5.7, 8.06, 18.56], [0.0, 4.03, 18.56], [-3.83, 10.68, 20.49], [-5.73, 6.66, 20.43], [-5.77, 7.91, 22.36], [0.1, 4.08, 22.34], [3.54, 5.14, 24.35], [-5.84, 6.33, 24.07], [-1.9, 3.07, 7.61], [-0.0, 4.12, 7.04], [0.0, 5.37, 8.98], [-1.9, 1.34, 9.08], [-1.9, 2.7, 10.99], [-3.8, 4.05, 10.94], [-0.0, 5.37, 12.86], [1.9, 6.71, 12.86], [-1.9, 2.69, 14.76], [-0.0, 4.03, 14.76], [-0.0, 5.37, 16.66], [1.9, 6.71, 16.66], [-1.9, 2.69, 18.56], [-3.8, 4.03, 18.56], [0.02, 5.4, 20.42], [-1.87, 1.35, 20.44], [-1.82, 2.82, 22.21], [-3.75, 4.05, 22.38], [0.16, 5.68, 23.99], [-1.71, 1.56, 24.11], [-2.02, 8.79, 37.55], [-1.7, 6.55, 37.76], [-4.23, 8.34, 35.43], [-2.02, 8.79, 35.5], [-2.02, 8.79, 33.26], [-6.13, 5.66, 33.26], [-4.23, 8.35, 31.03], [-2.02, 8.79, 31.07], [-2.02, 8.8, 28.87], [-4.24, 8.34, 28.82], [-4.21, 8.34, 26.77], [-2.01, 8.82, 26.58], [0.52, 7.0, 37.55], [0.83, 4.76, 37.76], [-1.7, 6.55, 35.43], [0.51, 7.0, 35.5], [0.51, 7.0, 33.26], [-3.6, 3.87, 33.26], [-1.7, 6.55, 31.03], [0.51, 7.0, 31.08], [0.5, 6.98, 28.89], [-1.71, 6.55, 28.82], [-1.65, 6.59, 26.67], [0.49, 7.0, 26.64], [3.05, 5.21, 37.55], [-4.23, 8.34, 37.76], [0.83, 4.76, 35.43], [3.05, 5.21, 35.5], [3.05, 5.21, 33.26], [-1.07, 2.08, 33.26], [0.83, 4.76, 31.04], [3.05, 5.21, 31.04], [3.09, 5.25, 28.84], [0.85, 4.75, 28.82], [0.82, 4.7, 26.77], [3.05, 5.17, 26.46], [-3.92, 6.1, 37.55], [-3.6, 3.86, 37.76], [-6.13, 5.66, 35.43], [-3.92, 6.1, 35.5], [-3.92, 6.1, 33.26], [-4.23, 8.34, 33.26], [-6.13, 5.66, 31.03], [-3.92, 6.1, 31.06], [-3.9, 6.1, 28.87], [-6.11, 5.66, 28.8], [-6.1, 5.73, 26.65], [-3.89, 6.09, 26.55], [-1.38, 4.31, 37.55], [-1.07, 2.07, 37.76], [-3.6, 3.87, 35.43], [-1.39, 4.31, 35.5], [-1.38, 4.31, 33.26], [-1.7, 6.55, 33.26], [-3.6, 3.87, 31.04], [-1.39, 4.31, 31.06], [-1.38, 4.33, 28.86], [-3.6, 3.86, 28.83], [-3.62, 3.84, 26.78], [-1.38, 4.31, 26.52], [1.15, 2.52, 37.55], [-6.13, 5.66, 37.76], [-1.07, 2.08, 35.43], [1.15, 2.52, 35.5], [1.15, 2.52, 33.26], [0.83, 4.76, 33.26], [-1.07, 2.07, 31.03], [1.14, 2.52, 31.07], [1.11, 2.49, 28.87], [-1.09, 2.07, 28.8], [-1.13, 2.13, 26.66], [1.14, 2.56, 26.61]], "relaxed_positions_A": [[-1.9, 8.44, 7.61], [-3.8, 4.12, 7.04], [-3.8, 5.37, 8.98], [-1.9, 6.71, 9.08], [-1.9, 8.07, 10.99], [-3.8, 9.42, 10.94], [-3.8, 5.37, 12.86], [-1.9, 6.71, 12.86], [-1.9, 8.06, 14.76], [-3.8, 4.03, 14.76], [-3.8, 5.37, 16.66], [-1.9, 6.71, 16.66], [-1.9, 8.06, 18.56], [-3.8, 9.4, 18.56], [-3.8, 5.39, 20.45], [-1.89, 6.73, 20.45], [-1.89, 8.13, 22.33], [-3.9, 9.27, 22.43], [-3.73, 5.4, 24.24], [-1.84, 6.69, 24.13], [1.9, 3.07, 7.61], [-3.8, 9.49, 7.04], [-3.8, 10.74, 8.98], [-5.7, 6.71, 9.08], [1.9, 2.7, 10.99], [0.0, 4.05, 10.94], [-3.8, 10.74, 12.86], [-5.7, 6.71, 12.86], [1.9, 2.69, 14.76], [-3.8, 9.4, 14.76], [0.0, 0.0, 16.66], [-5.7, 6.71, 16.66], [-5.7, 8.06, 18.56], [0.0, 4.03, 18.56], [-3.82, 10.67, 20.52], [-5.73, 6.66, 20.44], [-5.77, 7.91, 22.39], [0.1, 4.09, 22.34], [3.53, 5.23, 24.33], [-5.81, 6.34, 24.11], [-1.9, 3.07, 7.61], [-0.0, 4.12, 7.04], [0.0, 5.37, 8.98], [-1.9, 1.34, 9.08], [-1.9, 2.7, 10.99], [-3.8, 4.05, 10.94], [0.0, 5.37, 12.86], [1.9, 6.71, 12.86], [-1.9, 2.69, 14.76], [0.0, 4.03, 14.76], [0.0, 5.37, 16.66], [1.9, 6.71, 16.66], [-1.9, 2.69, 18.56], [-3.8, 4.03, 18.56], [0.03, 5.41, 20.43], [-1.86, 1.35, 20.43], [-1.82, 2.82, 22.22], [-3.76, 4.03, 22.33], [0.17, 5.66, 24.04], [-1.74, 1.61, 24.14], [-2.0, 8.86, 37.62], [-1.69, 6.62, 37.83], [-4.22, 8.41, 35.49], [-2.0, 8.86, 35.57], [-2.0, 8.86, 33.33], [-6.12, 5.73, 33.33], [-4.21, 8.4, 31.08], [-2.0, 8.85, 31.13], [-1.98, 8.92, 28.92], [-4.21, 8.41, 28.88], [-4.17, 8.37, 26.83], [-2.0, 8.85, 26.67], [0.53, 7.07, 37.62], [0.84, 4.83, 37.83], [-1.69, 6.62, 35.49], [0.53, 7.07, 35.57], [0.53, 7.07, 33.33], [-3.59, 3.94, 33.33], [-1.68, 6.63, 31.09], [0.52, 7.06, 31.14], [0.56, 7.08, 28.93], [-1.68, 6.62, 28.89], [-1.61, 6.63, 26.74], [0.5, 7.07, 26.71], [3.06, 5.28, 37.62], [-4.22, 8.41, 37.83], [0.84, 4.83, 35.49], [3.06, 5.28, 35.57], [3.06, 5.28, 33.33], [-1.05, 2.14, 33.33], [0.85, 4.83, 31.09], [3.05, 5.27, 31.11], [3.11, 5.33, 28.9], [0.85, 4.81, 28.88], [0.85, 4.76, 26.82], [3.06, 5.24, 26.54], [-3.9, 6.17, 37.62], [-3.59, 3.93, 37.83], [-6.12, 5.72, 35.49], [-3.9, 6.17, 35.57], [-3.9, 6.17, 33.33], [-4.22, 8.41, 33.33], [-6.13, 5.72, 31.07], [-3.9, 6.17, 31.13], [-3.92, 6.14, 28.92], [-6.11, 5.73, 28.87], [-6.13, 5.79, 26.73], [-3.89, 6.19, 26.67], [-1.37, 4.38, 37.62], [-1.05, 2.14, 37.83], [-3.59, 3.93, 35.49], [-1.37, 4.38, 35.57], [-1.37, 4.38, 33.33], [-1.69, 6.62, 33.33], [-3.59, 3.94, 31.08], [-1.36, 4.39, 31.13], [-1.39, 4.33, 28.92], [-3.59, 3.94, 28.87], [-3.6, 3.94, 26.82], [-1.36, 4.38, 26.63], [1.16, 2.59, 37.62], [-6.12, 5.72, 37.83], [-1.05, 2.14, 35.49], [1.16, 2.59, 35.57], [1.16, 2.59, 33.33], [0.84, 4.83, 33.33], [-1.07, 2.14, 31.08], [1.17, 2.6, 31.13], [1.11, 2.52, 28.93], [-1.06, 2.14, 28.87], [-1.13, 2.17, 26.73], [1.16, 2.62, 26.69]], "largest_force_eV_per_A": 0.072}, "notes_on_the_results": {"known_limit": "Against measurements of liquid metals on crystals with a gap, this method's works of separation did worse than predicting no change. They are those of ideal, clean faces, and can be many times the measured ones, above all on diamond, SiC and nitrides. Our DFT code often warns that a k-mesh, which is shifted off Γ, lacks the crystal's symmetry. For 107 bulk crystals with that warning, the HSE06 gaps were within 0.1 eV of VASP's. Its effect on the slabs is untested. "}, "run_times": ["structure search with the learned potential PET-MAD and D3 (132 atoms): 137 s on 16 vCPUs (AMD EPYC).", "r²SCAN+rVV10 potentials and edges of a bulk crystal in our DFT code (2 atoms): 4 s on 16 vCPUs (AMD EPYC).", "HSE06 band edges of a bulk crystal in our DFT code (2 atoms): 9 s on 16 vCPUs (Intel Xeon).", "r²SCAN+rVV10 relaxation of a slab in our DFT code, 3 runs (60 to 132 atoms): 27 to 514 s each on 16 vCPUs (AMD EPYC).", "r²SCAN+rVV10 single point of a slab in our DFT code, 3 runs (60 to 132 atoms): 24 to 258 s each on 16 vCPUs (AMD EPYC, Intel Xeon)."]}